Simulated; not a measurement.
{"formula": "AgAtCl5", "space_group": "P-1", "property": "Bader charges", "method": {"name": "r²SCAN+rVV10, with Bader's analysis of the density", "program": "our DFT code", "known_error": "In our tests on over 100 crystals, our DFT code's and VASP's mean charges of an element differed by 0.01 e in the median, and by about 0.3 e at most, in perchlorates, where our DFT code's match a calculation with all the electrons."}, "notes": ["Sites are numbered by element in the order of the structure's list, and are given only where an element's atoms differ by 0.05 e or more.", "A Bader charge is not an oxidation state: in a salt it's usually smaller, and in an alloy it also counts how the atoms share the space.", "Our own script averages the atoms' charges, and gives any maximum of the density on a bond between two like atoms of a non-metal or metalloid to those atoms.", "The values leave out spin–orbit coupling.", "The remaining notes are on the crystal's structure and ground state.", "Nearly all the compounds of At from which the hull is built are copies of like elements' compounds, so a missing competing phase is likelier than usual.", "Spin–orbit coupling, left out unless a result names it, is strong in At. In our r²SCAN tests it raised four astatides' formation energies by 0.2 eV per At atom, lowered KAtF₄'s by as much, and narrowed the astatides' gaps by up to 0.9 eV.", "The ground state's two gaps alone don't show whether spin–orbit coupling has inverted the bands.", "r²SCAN+rVV10 can choose the wrong magnetic order, or give one to a crystal that really has none."], "caution": "The crystal's structure or ground state is in some doubt; see the notes after the results.", "structure": {"cell": {"a": 7.851, "b": 8.297, "c": 8.395, "alpha": 113.77, "beta": 109.95, "gamma": 91.01}, "sites": [["Ag", "1a", 0, 0, 0], ["Ag", "1g", 0, 0.5, 0.5], ["At", "2i", 0.2642, 0.4979, 0.1502], ["Cl", "2i", 0.0281, 0.8136, 0.7043], ["Cl", "2i", 0.2287, 0.8162, 0.2124], ["Cl", "2i", 0.2321, 0.4155, 0.8158], ["Cl", "2i", 0.3022, 0.5809, 0.5031], ["Cl", "2i", 0.3091, 0.1656, 0.0959]], "relaxed_in": "r²SCAN+rVV10", "starting_structure": "a guess, made by putting other elements into another crystal's structure, with its cell estimated from like compounds, by learned potentials and a fit to DFT's volumes"}, "values": {"mean_charges_e": {"Ag": 0.84, "At": 1.36, "Cl": -0.44}, "charges_of_unlike_sites_e": {"Cl1": -0.43, "Cl2": -0.46, "Cl3": -0.48, "Cl4": -0.42, "Cl5": -0.41}, "mean_basin_volumes_Å3": {"Ag": 17.1, "At": 29.0, "Cl": 30.7}}, "ground_state": {"method": "r²SCAN+rVV10", "program": "our DFT code", "energy_above_hull_meV_per_atom": 40, "magnetic_order": "ferrimagnetic"}, "notes_on_the_results": {"notes": ["The basins leave out 14% of the cell, where the density is under 0.001 electrons per bohr³.", "The remaining notes are on the crystal's structure and ground state.", "In r²SCAN+rVV10, a gap as narrow as this crystal's is often half the real one, or less."]}, "run_times": {"this_property": ["Our DFT code, r²SCAN+rVV10 single point with Bader charges (14 atoms, 100 k-points, spin-polarised): 97 s on 16 vCPUs (Intel Xeon)."]}}